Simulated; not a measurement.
{"subject": "Diffusion of Cl in place of Cu, with one Cu vacancy, along the Σ5 (310)[001] symmetric tilt boundary of CuAl2 (θ phase)", "series": ["Vacancies, alone or with a guest, diffusing along the Σ5 (310)[001] symmetric tilt boundary of CuAl2 (θ phase), in which the moving element changes", "Diffusion of Cl in place of Cu, with one Cu vacancy, along grain boundaries of CuAl2 (θ phase), in which the boundary changes"], "method": "Plane-wave PAW r²SCAN in our DFT code, at a cutoff of 450 eV, with no spin–orbit coupling, zero-point energy, tunnelling or entropy. The periodic cell has 168 sites and one defect, 9.6 Å from its images. Its size is fixed, as are the atoms at its second boundary, 13.4 Å away. The perfect crystal's cell has 96 sites, and meshes that are about as dense. A learned potential proposed the defect's forms and the hops between them, some of several atoms at once, within about 4.5 Å of the boundary. An optimiser of ours then relaxed on r²SCAN's forces the forms that might be lowest, and the forms and saddles of the lowest routes, aiming at 0.03 eV/Å, on 4 k-points and with a Gaussian smearing of 0.25 eV. Those runs had no spin. It passed by those of the host's hops that the potential, corrected by the case's DFT results, put about 0.3 eV or more under their route's top. Hops in which atoms pass from site to site in a ring round the cell, or that take an antisite about half its width from the rest of the defect, were left out. Each relaxed hop was traced from end to end, in steps that move no atom by more than about 1 Å, so a short one may have no points but its ends and its top. No frequencies were calculated. Each energy is a single point on 23 k-points, with a search for lower electronic states, extrapolated from a smearing of 0.15 eV. There the program solves a few k-points and interpolates to the rest, and the search's trials take a coarser mesh. The other methods are such single points on r²SCAN's deciding structures, on 23 k-points, scaled to their own volume of CuAl2: PBEsol (390 eV, lengths × 1.0011) and RPBE (390 eV, lengths × 1.0199). Lengths, charges and moments are r²SCAN's. A route is a chain of hops that carries Cl on without end, at least partly along the named direction, and its migration barrier is its highest point over that defect's lowest form. A guest and its vacancy or extra atom travel together, within about half the cell's width, so routes on which they part are left out. Of the host's atoms only Cu was sent from site to site, so forms and routes with antisites weren't sought, though any that turned up count. They could raise or lower the barrier. Each migration barrier counts from the lowest state in its own cell, so where the boundary binds the mover it can have a higher one than the crystal and still carry more.", "known_errors": "In random cases without a gap, a second search, twice as hard and on another potential, changed the easiest direction's value by 0.03 eV on average (2% of the mean value), and by over 0.1 eV in 4 of 32, and the other direction's by 0.02 eV on average (1% of the mean value), and by over 0.1 eV in 3 of 32. In tests, mostly of metals' grain boundaries, a new search in a cell of about twice the area changed the easiest direction's value by 0.15 eV on average (8% of the mean value), and by over 0.1 eV in 7 of 12, and the other direction's by 0.13 eV on average (6% of the mean value), and by over 0.1 eV in 3 of 11. One ordered boundary or interface at 0 K isn't a real one, which is more disordered and has many routes. ", "lab_check": "Too few measurements could be compared to pass or fail our migration barriers in conducting compounds. The mean error of r²SCAN was 1.56 eV for 3 loosely measured activation energies of guests in films of TiN (205% of their size, with all of ours too high). Such measurements disagree widely, and a film may have open gaps between its grains.", "clean_boundary": {"method": "r²SCAN", "crystal": "θ phase", "sigma": 5, "disorientation_deg": 36.87, "energy_J_m2": 0.273, "excess_volume_A": 0.07, "work_of_separation_J_m2": 2.49, "roomiest_hole_radius_A": 1.96, "roomiest_hole_radius_in_the_bulk_A": 1.85, "repeat_in_coincidence_cells": 1, "found_by": "A search of 829 trials on interatomic potentials, ranked by the learned PET-MAD, varied the grains' slide, the boundary's number of atoms and its repeat, at the crystal's composition. r²SCAN relaxed the lowest candidates, and this is the lowest of those that ended soundly, or the simplest that ties with it."}, "doubts": ["At the boundary a lone Cu vacancy's lowest route passes through antisites in r²SCAN. Those weren't sought systematically beside the guest, so the guest's barrier may be too high, and its values don't compare with that vacancy's.", "Some of these results are doubtful; see the notes after them."], "in_the_perfect_crystal": [{"defect": "Cl in place of Cu, with one Cu vacancy", "searched": {"PET-MAD": {"starts": 111, "forms": 48, "paths": 224}, "r²SCAN": {"forms": 7, "paths": 4, "further_tops_looked_at": 10}}, "forms": [{"form": "A", "Cl": {"neighbours_A": {"Al": [2.32, 2.51, 2.54]}, "next_atom_beyond_those_A": 2.87, "Voronoi_volume_A3": 19.0, "from_the_nearest_Cu_site_A": 2.43}, "antisites": ["Al on Cu, 2.4 Å from the empty site"], "atoms_between_sites": ["Cl"], "element_of_the_empty_site": "Cu", "emptiest_Cu_site_before_it_was_emptied": {"neighbours_A": {"Cu": [2.4, 2.4], "Al": [2.56, 2.56, 2.56, 2.56, 2.56, 2.56, 2.56, 2.56]}, "next_atom_beyond_those_A": 4.24, "Voronoi_volume_A3": 12.1}, "nearest_atom_to_that_site_now_A": 2.17, "Cl_to_that_A": 2.43, "host_atoms_well_off_their_sites": 1, "over_the_lowest_form_eV": {"r²SCAN": 0.0}}, {"form": "B", "Cl": {"neighbours_A": {"Al": [2.31, 2.52, 2.54]}, "next_atom_beyond_those_A": 2.89, "Voronoi_volume_A3": 19.3, "from_the_nearest_Cu_site_A": 2.42}, "antisites": ["Al on Cu, 4.9 Å from the empty site"], "atoms_between_sites": ["Cl"], "element_of_the_empty_site": "Cu", "emptiest_Cu_site_before_it_was_emptied": {"neighbours_A": {"Cu": [2.4, 2.4], "Al": [2.56, 2.56, 2.56, 2.56, 2.56, 2.56, 2.56, 2.56]}, "next_atom_beyond_those_A": 4.24, "Voronoi_volume_A3": 12.1}, "nearest_atom_to_that_site_now_A": 2.35, "Cl_to_that_A": 2.42, "host_atoms_well_off_their_sites": 1, "over_the_lowest_form_eV": {"r²SCAN": 0.06}}, {"form": "C", "Cl": {"neighbours_A": {"Cu": [2.49, 3.09], "Al": [2.49, 2.63, 2.82, 2.86, 3.11]}, "next_atom_beyond_those_A": 3.2, "Voronoi_volume_A3": 18.7, "from_the_nearest_Cu_site_A": 2.01}, "antisites": ["Al on Cu, 4.9 Å from the empty site"], "atoms_between_sites": ["Cl"], "element_of_the_empty_site": "Cu", "emptiest_Cu_site_before_it_was_emptied": {"neighbours_A": {"Cu": [2.4, 2.4], "Al": [2.56, 2.56, 2.56, 2.56, 2.56, 2.56, 2.56, 2.56]}, "next_atom_beyond_those_A": 4.24, "Voronoi_volume_A3": 12.1}, "nearest_atom_to_that_site_now_A": 0.13, "Cl_to_that_A": 3.33, "host_atoms_well_off_their_sites": 1, "over_the_lowest_form_eV": {"r²SCAN": 0.17}}, {"form": "D", "Cl": {"neighbours_A": {"Al": [2.39, 2.39, 2.41]}, "next_atom_beyond_those_A": 2.76, "Voronoi_volume_A3": 18.2, "from_the_nearest_Cu_site_A": 2.72}, "antisites": ["Al on Cu, 2.6 Å from the empty site", "Al on Cu, 4.2 Å from the empty site"], "atoms_between_sites": ["Cl"], "element_of_the_empty_site": "Al", "emptiest_Cu_site_before_it_was_emptied": {"neighbours_A": {"Cu": [2.4, 2.4], "Al": [2.56, 2.56, 2.56, 2.56, 2.56, 2.56, 2.56, 2.56]}, "next_atom_beyond_those_A": 4.24, "Voronoi_volume_A3": 12.1}, "nearest_atom_to_that_site_now_A": 0.16, "Cl_to_that_A": 2.72, "host_atoms_well_off_their_sites": 2, "over_the_lowest_form_eV": {"r²SCAN": 1.2}}], "main_hops": [{"hop": 1, "between_forms": ["D", "B"], "atoms_that_move_A": [["Al", 2.33], ["Al", 2.23]], "Al_at_the_top": {"neighbours_A": {"Cu": [2.34, 2.44], "Al": [2.66, 2.67, 2.74, 2.8, 2.82, 2.84, 2.91], "Cl": [2.81]}, "next_atom_beyond_those_A": 3.84, "Voronoi_volume_A3": 15.4}, "top_over_its_two_ends_eV": {"r²SCAN": [0.11, 1.24]}, "top_over_the_lowest_form_eV": {"r²SCAN": 1.3}}, {"hop": 2, "between_forms": ["one that isn't listed", "one that isn't listed"], "atoms_that_move_A": [["Cl", 2.91]], "Cl_at_the_top": {"neighbours_A": {"Al": [2.25, 2.25]}, "next_atom_beyond_those_A": 2.94, "Voronoi_volume_A3": 20.4}, "top_over_the_lowest_form_eV": {"r²SCAN": 1.32}}, {"hop": 3, "between_forms": ["D", "C"], "atoms_that_move_A": [["Al", 2.31], ["Cl", 1.73]], "Cl_at_the_top": {"neighbours_A": {"Al": [2.4, 2.41, 2.41]}, "next_atom_beyond_those_A": 2.77, "Voronoi_volume_A3": 18.4}, "top_over_its_two_ends_eV": {"r²SCAN": [0.17, 1.2]}, "top_over_the_lowest_form_eV": {"r²SCAN": 1.37}}], "lowest_route_in_any_direction": {"hops_in_a_repeat": 20, "repeat_A": 4.8, "highest_hop": 3, "migration_barrier_eV": {"r²SCAN": 1.37, "PBEsol": 1.33, "RPBE": 1.17}}}], "at_the_boundary": [{"defect": "Cl in place of Cu, with one Cu vacancy", "searched": {"PET-MAD": {"starts": 496, "forms": 291, "paths": 590}, "r²SCAN": {"forms": 30, "paths": 24, "further_tops_looked_at": 13}}, "forms": [{"form": "A", "Cl": {"height_A": 2.22, "neighbours_A": {"Al": [2.29, 2.39]}, "next_atom_beyond_those_A": 3.13, "Voronoi_volume_A3": 19.6, "from_the_nearest_Cu_site_A": 1.16, "Bader_charge_e": -1.07}, "emptiest_Cu_site_before_it_was_emptied": {"height_A": 1.99, "neighbours_A": {"Cu": [2.35, 2.45], "Al": [2.38, 2.52, 2.53, 2.54, 2.54, 2.56, 2.67, 2.83]}, "next_atom_beyond_those_A": 3.97, "Voronoi_volume_A3": 12.3}, "nearest_atom_to_that_site_now_A": 1.24, "Cl_to_that_A": 1.24, "over_the_lowest_form_eV": {"r²SCAN": 0.0}}, {"form": "B", "Cl": {"height_A": 1.88, "neighbours_A": {"Al": [2.28, 2.62, 2.83, 3.05]}, "next_atom_beyond_those_A": 3.07, "Voronoi_volume_A3": 19.3, "from_the_nearest_Cu_site_A": 1.2, "Bader_charge_e": -1.06}, "emptiest_Cu_site_before_it_was_emptied": {"height_A": 1.99, "neighbours_A": {"Cu": [2.35, 2.45], "Al": [2.38, 2.52, 2.53, 2.54, 2.54, 2.56, 2.67, 2.83]}, "next_atom_beyond_those_A": 3.97, "Voronoi_volume_A3": 12.3}, "nearest_atom_to_that_site_now_A": 1.31, "Cl_to_that_A": 1.31, "over_the_lowest_form_eV": {"r²SCAN": 0.06}}, {"form": "C", "Cl": {"height_A": 1.91, "neighbours_A": {"Al": [2.23, 2.38, 2.57]}, "next_atom_beyond_those_A": 3.07, "Voronoi_volume_A3": 18.7, "from_the_nearest_Cu_site_A": 1.39}, "emptiest_Cu_site_before_it_was_emptied": {"height_A": 1.99, "neighbours_A": {"Cu": [2.35, 2.45], "Al": [2.38, 2.52, 2.53, 2.54, 2.54, 2.56, 2.67, 2.83]}, "next_atom_beyond_those_A": 3.97, "Voronoi_volume_A3": 12.3}, "nearest_atom_to_that_site_now_A": 1.41, "Cl_to_that_A": 1.41, "over_the_lowest_form_eV": {"r²SCAN": 0.87}}, {"form": "D", "Cl": {"height_A": 1.2, "neighbours_A": {"Al": [2.33, 2.48, 2.52, 2.81], "Cu": [2.39]}, "next_atom_beyond_those_A": 3.24, "Voronoi_volume_A3": 17.0, "from_the_nearest_Cu_site_A": 1.15, "Bader_charge_e": -1.06}, "emptiest_Cu_site_before_it_was_emptied": {"height_A": 1.99, "neighbours_A": {"Cu": [2.35, 2.45], "Al": [2.38, 2.52, 2.53, 2.54, 2.54, 2.56, 2.67, 2.83]}, "next_atom_beyond_those_A": 3.97, "Voronoi_volume_A3": 12.3}, "nearest_atom_to_that_site_now_A": 2.05, "Cl_to_that_A": 4.56, "over_the_lowest_form_eV": {"r²SCAN": 1.05}}, {"form": "E", "Cl": {"height_A": 1.38, "neighbours_A": {"Al": [2.28, 2.4, 2.5]}, "next_atom_beyond_those_A": 3.02, "Voronoi_volume_A3": 19.3, "from_the_nearest_Cu_site_A": 0.97, "Bader_charge_e": -1.1}, "emptiest_Cu_site_before_it_was_emptied": {"height_A": 1.99, "neighbours_A": {"Cu": [2.35, 2.45], "Al": [2.38, 2.52, 2.53, 2.54, 2.54, 2.56, 2.67, 2.83]}, "next_atom_beyond_those_A": 3.97, "Voronoi_volume_A3": 12.3}, "nearest_atom_to_that_site_now_A": 1.83, "Cl_to_that_A": 2.83, "host_atoms_well_off_their_sites": 1, "over_the_lowest_form_eV": {"r²SCAN": 1.08}}, {"form": "F", "Cl": {"height_A": 1.34, "neighbours_A": {"Al": [2.31, 2.51, 2.54, 2.54]}, "next_atom_beyond_those_A": 3.06, "Voronoi_volume_A3": 18.3, "from_the_nearest_Cu_site_A": 1.21, "Bader_charge_e": -1.12}, "emptiest_Cu_site_before_it_was_emptied": {"height_A": 1.99, "neighbours_A": {"Cu": [2.35, 2.45], "Al": [2.38, 2.52, 2.53, 2.54, 2.54, 2.56, 2.67, 2.83]}, "next_atom_beyond_those_A": 3.97, "Voronoi_volume_A3": 12.3}, "nearest_atom_to_that_site_now_A": 1.92, "Cl_to_that_A": 4.25, "host_atoms_well_off_their_sites": 1, "over_the_lowest_form_eV": {"r²SCAN": 1.19}}, {"form": "G", "Cl": {"height_A": 1.1, "neighbours_A": {"Al": [2.28, 2.43, 2.59, 2.84], "Cu": [2.4]}, "next_atom_beyond_those_A": 3.21, "Voronoi_volume_A3": 17.3, "from_the_nearest_Cu_site_A": 1.37, "Bader_charge_e": -1.06}, "emptiest_Cu_site_before_it_was_emptied": {"height_A": 0.0, "neighbours_A": {"Cu": [2.39, 2.41], "Al": [2.53, 2.53, 2.54, 2.57, 2.57, 2.6, 2.6, 2.63]}, "next_atom_beyond_those_A": 4.19, "Voronoi_volume_A3": 12.3}, "nearest_atom_to_that_site_now_A": 2.35, "Cl_to_that_A": 2.94, "over_the_lowest_form_eV": {"r²SCAN": 1.2}}, {"form": "H", "Cl": {"height_A": 1.6, "neighbours_A": {"Al": [2.28, 2.56, 2.58, 2.59]}, "next_atom_beyond_those_A": 2.91, "Voronoi_volume_A3": 17.8, "from_the_nearest_Cu_site_A": 2.14}, "emptiest_Cu_site_before_it_was_emptied": {"height_A": 3.79, "neighbours_A": {"Cu": [2.39, 2.41], "Al": [2.52, 2.55, 2.56, 2.56, 2.56, 2.57, 2.57, 2.58]}, "next_atom_beyond_those_A": 3.99, "Voronoi_volume_A3": 12.2}, "nearest_atom_to_that_site_now_A": 2.35, "Cl_to_that_A": 2.82, "over_the_lowest_form_eV": {"r²SCAN": 1.3}}, {"form": "I", "Cl": {"height_A": 3.3, "neighbours_A": {"Cu": [2.29], "Al": [2.31, 2.46, 2.55]}, "next_atom_beyond_those_A": 3.02, "Voronoi_volume_A3": 17.2, "from_the_nearest_Cu_site_A": 1.44}, "emptiest_Cu_site_before_it_was_emptied": {"height_A": 1.99, "neighbours_A": {"Cu": [2.35, 2.45], "Al": [2.38, 2.52, 2.53, 2.54, 2.54, 2.56, 2.67, 2.83]}, "next_atom_beyond_those_A": 3.97, "Voronoi_volume_A3": 12.3}, "nearest_atom_to_that_site_now_A": 2.02, "Cl_to_that_A": 4.98, "host_atoms_well_off_their_sites": 1, "over_the_lowest_form_eV": {"r²SCAN": 1.64}}, {"form": "J", "Cl": {"height_A": 1.07, "neighbours_A": {"Al": [2.26, 2.41, 2.55], "Cu": [2.54]}, "next_atom_beyond_those_A": 2.88, "Voronoi_volume_A3": 17.7, "from_the_nearest_Cu_site_A": 1.37}, "emptiest_Cu_site_before_it_was_emptied": {"height_A": 3.79, "neighbours_A": {"Cu": [2.39, 2.41], "Al": [2.52, 2.55, 2.56, 2.56, 2.56, 2.57, 2.57, 2.58]}, "next_atom_beyond_those_A": 3.99, "Voronoi_volume_A3": 12.2}, "nearest_atom_to_that_site_now_A": 2.29, "Cl_to_that_A": 5.44, "host_atoms_well_off_their_sites": 3, "over_the_lowest_form_eV": {"r²SCAN": 1.9}}], "main_hops": [{"hop": 1, "between_forms": ["one that isn't listed", "C"], "atoms_that_move_A": [["Cu", 2.25], ["Cl", 1.09], ["Al", 0.8]], "Cl_at_the_top": {"height_A": 1.55, "neighbours_A": {"Al": [2.26, 2.32]}, "next_atom_beyond_those_A": 2.79, "Voronoi_volume_A3": 18.5}, "top_over_the_lowest_form_eV": {"r²SCAN": 1.55}}, {"hop": 2, "between_forms": ["E", "C"], "atoms_that_move_A": [["Cu", 2.29], ["Cl", 1.03]], "Cl_at_the_top": {"height_A": 1.57, "neighbours_A": {"Al": [2.24, 2.32]}, "next_atom_beyond_those_A": 2.78, "Voronoi_volume_A3": 18.4, "Bader_charge_e": -1.09}, "top_over_its_two_ends_eV": {"r²SCAN": [0.48, 0.69]}, "top_over_the_lowest_form_eV": {"r²SCAN": 1.56}}, {"hop": 3, "between_forms": ["one that isn't listed", "one that isn't listed"], "atoms_that_move_A": [["Cu", 3.02]], "Cu_at_the_top": {"height_A": 1.75, "neighbours_A": {"Cl": [2.31], "Al": [2.34, 2.38, 2.42, 2.51]}, "next_atom_beyond_those_A": 2.88, "Voronoi_volume_A3": 14.6}, "top_over_the_lowest_form_eV": {"r²SCAN": 1.64}}, {"hop": 4, "between_forms": ["D", "F"], "atoms_that_move_A": [["Cu", 2.94]], "Cu_at_the_top": {"height_A": 1.73, "neighbours_A": {"Cl": [2.33], "Al": [2.36, 2.38, 2.44, 2.49]}, "next_atom_beyond_those_A": 2.92, "Voronoi_volume_A3": 14.7}, "top_over_its_two_ends_eV": {"r²SCAN": [0.59, 0.46]}, "top_over_the_lowest_form_eV": {"r²SCAN": 1.65}}, {"hop": 5, "between_forms": ["I", "H"], "atoms_that_move_A": [["Cl", 3.55], ["Al", 1.31]], "Cl_at_the_top": {"height_A": 2.84, "neighbours_A": {"Al": [2.23, 2.53, 2.63, 2.78, 2.9], "Cu": [2.35, 2.91]}, "next_atom_beyond_those_A": 3.29, "Voronoi_volume_A3": 15.8}, "top_over_its_two_ends_eV": {"r²SCAN": [0.6, 0.94]}, "top_over_the_lowest_form_eV": {"r²SCAN": 2.24}}, {"hop": 6, "between_forms": ["one that isn't listed", "one that isn't listed"], "atoms_that_move_A": [["Cu", 2.75], ["Al", 0.92]], "Cu_at_the_top": {"height_A": 0.19, "neighbours_A": {"Al": [2.27, 2.37, 2.37, 2.42], "Cu": [2.46, 2.66]}, "next_atom_beyond_those_A": 2.92, "Voronoi_volume_A3": 14.6}, "top_over_the_lowest_form_eV": {"r²SCAN": 2.5}}, {"hop": 7, "between_forms": ["J", "G"], "atoms_that_move_A": [["Cu", 2.58], ["Al", 1.85]], "Cu_at_the_top": {"height_A": 2.6, "neighbours_A": {"Al": [2.36, 2.37, 2.41, 2.46], "Cu": [2.54]}, "next_atom_beyond_those_A": 2.79, "Voronoi_volume_A3": 15.0}, "top_over_its_two_ends_eV": {"r²SCAN": [0.68, 1.38]}, "top_over_the_lowest_form_eV": {"r²SCAN": 2.58}}], "lowest_route_along_[001]": {"hops_in_a_repeat": 8, "repeat_A": {"[001]": 4.8, "[1-30]": 0.0}, "highest_hop": 4, "migration_barrier_eV": {"r²SCAN": 1.65, "PBEsol": 1.54, "RPBE": 1.37}}, "lowest_route_along_[1-30]": {"hops_in_a_repeat": 26, "repeat_A": {"[001]": 2.4, "[1-30]": 9.49}, "highest_hop": 7, "migration_barrier_eV": {"r²SCAN": 2.58, "PBEsol": 2.6, "RPBE": 2.18}}}], "result": {"in the perfect crystal": {"migration_barrier_eV": {"r²SCAN": 1.37, "PBEsol": 1.33, "RPBE": 1.17}}, "along [001]": {"migration_barrier_eV": {"r²SCAN": 1.65, "PBEsol": 1.54, "RPBE": 1.37}}, "along [1-30]": {"migration_barrier_eV": {"r²SCAN": 2.58, "PBEsol": 2.6, "RPBE": 2.18}}, "easiest_top_over_the_lowest_state_in_the_perfect_crystal_eV": {"r²SCAN": 0.79, "PBEsol": 0.52, "RPBE": 0.57}, "easiest_direction_less_the_perfect_crystal_eV": {"r²SCAN": 0.28, "PBEsol": 0.21, "RPBE": 0.21}, "with_the_segregation_energy_counted": {"about": "That difference plus the segregation energy is the change in the activation energy of the flux that this defect carries, while it's dilute and in equilibrium with the perfect crystal. A strongly bound one soon fills its sites, and then gains less. Another defect may carry more.", "easiest_direction_less_the_perfect_crystal_eV": {"r²SCAN": -0.58, "PBEsol": -0.81, "RPBE": -0.59}, "agreement": "The methods agree on the sign. In r²SCAN, PBEsol and RPBE that flux has a lower activation energy along the boundary. They span 0.23 eV, or 28% of the largest."}, "second_code": "On the same structures and the relaxations' k-points, r²SCAN gives the easiest route a migration barrier of 1.68 eV in our DFT code and 1.67 eV in VASP, 1% apart.", "log10_rates": {"about": "The common logarithm of (kT/h) exp(−E/kT), per second, with that migration barrier as E. The prefactor is assumed, and entropies and correlation are left out, so it may be off by a few powers of ten. It's for a defect that is already there.", "at_100_C": {"easiest direction": {"r²SCAN": -9.4, "PBEsol": -7.9, "RPBE": -5.6, "spread": 3.8}, "perfect crystal": {"r²SCAN": -5.6, "PBEsol": -5.1, "RPBE": -2.9, "spread": 2.7}}, "at_400_C": {"easiest direction": {"r²SCAN": 0.8, "PBEsol": 1.6, "RPBE": 2.9, "spread": 2.1}, "perfect crystal": {"r²SCAN": 2.9, "PBEsol": 3.2, "RPBE": 4.4, "spread": 1.5}}}}, "structures": {"of": "Cl in place of Cu, with one Cu vacancy, at the boundary, relaxed in r²SCAN", "cell_A": [[9.5995, 0.0, 0.0], [-2.3999, 9.4891, 0.0], [0.0, 0.0, 26.7024]], "boundary_at_z_A": 13.35, "symbols": "Al Al Al Al Al Al Al Al Al Al Al Al Al Al Al Al Cu Cu Cu Cu Cu Cu Cu Cu Cu Cu Cu Cu Al Al Al Al Al Al Al Al Al Al Al Al Al Al Al Al Al Al Al Al Al Al Al Al Al Al Al Al Al Al Al Al Al Al Al Al Al Al Al Al Al Al Al Al Al Al Al Al Al Al Al Al Al Al Al Al Al Al Al Al Al Al Al Al Al Al Al Al Al Al Al Al Al Al Al Al Al Al Al Al Al Al Al Al Al Al Al Al Al Al Al Al Al Al Al Al Cu Cu Cu Cu Cu Cu Cu Cu Cu Cu Cu Cu Cu Cu Cu Cu Cu Cu Cu Cu Cu Cu Cu Cu Cu Cu Cu Cu Cu Cu Cu Cu Cu Cu Cu Cu Cu Cu Cu Cu Cu Cu Cl", "lowest_form_A": [[4.8, 6.38, 0.0], [4.8, 3.39, 0.0], [2.4, 5.23, 0.0], [2.4, 8.3, 0.0], [4.8, 8.8, 1.51], [2.4, 2.55, 1.64], [2.4, 2.55, 25.06], [4.8, 8.8, 25.19], [9.6, 6.38, 0.0], [9.6, 3.39, 0.0], [7.2, 5.23, 0.0], [7.2, 8.3, 0.0], [9.6, 8.8, 1.51], [7.2, 2.55, 1.64], [7.2, 2.55, 25.06], [9.6, 8.8, 25.19], [1.2, 1.06, 0.0], [3.6, 1.06, 0.0], [5.97, 4.74, 1.99], [3.63, 4.74, 1.99], [3.63, 4.74, 24.72], [5.97, 4.74, 24.72], [6.0, 1.06, 0.0], [8.4, 1.06, 0.0], [10.77, 4.74, 1.99], [8.43, 4.74, 1.99], [8.43, 4.74, 24.72], [10.77, 4.74, 24.72], [4.8, 0.74, 2.25], [2.4, 6.95, 2.27], [4.8, 3.12, 3.53], [4.8, 6.31, 3.61], [2.4, 1.32, 4.08], [2.4, 4.49, 4.22], [2.39, 6.93, 5.38], [4.8, 0.6, 5.45], [4.8, 5.08, 5.98], [4.79, 8.28, 6.03], [2.38, 1.17, 7.29], [2.39, 4.46, 7.33], [2.39, 8.91, 7.84], [4.79, 2.51, 7.99], [4.88, 4.99, 9.09], [4.8, 8.14, 9.3], [2.38, 3.06, 9.54], [2.4, 6.66, 9.73], [4.85, 2.54, 11.08], [2.37, 8.82, 11.19], [4.86, 6.94, 11.77], [2.38, 0.8, 11.88], [2.39, 2.95, 13.88], [2.38, 6.38, 13.89], [4.63, 4.36, 13.23], [4.76, 1.22, 13.39], [2.37, 0.54, 14.99], [4.88, 6.96, 15.03], [2.39, 8.76, 15.62], [4.78, 2.54, 15.65], [2.38, 6.37, 16.87], [2.37, 3.15, 16.96], [4.78, 8.18, 17.45], [4.79, 4.98, 17.56], [4.79, 2.55, 18.74], [2.38, 8.87, 18.84], [2.39, 4.39, 19.34], [2.38, 1.18, 19.44], [4.79, 8.28, 20.65], [4.78, 5.07, 20.7], [4.8, 0.59, 21.25], [2.39, 6.93, 21.32], [2.4, 4.49, 22.49], [2.4, 1.3, 22.63], [4.8, 6.3, 23.08], [4.8, 3.11, 23.19], [2.4, 6.94, 24.43], [4.8, 0.72, 24.46], [9.6, 0.74, 2.24], [7.2, 6.95, 2.28], [9.59, 3.12, 3.53], [9.6, 6.31, 3.61], [7.2, 1.31, 4.07], [7.19, 4.5, 4.21], [7.19, 6.94, 5.35], [9.59, 0.62, 5.45], [9.59, 5.09, 5.99], [9.6, 8.28, 6.04], [7.19, 1.17, 7.29], [7.19, 4.42, 7.35], [7.18, 8.9, 7.87], [9.58, 2.53, 7.98], [9.48, 4.99, 9.09], [9.57, 8.15, 9.3], [7.17, 3.19, 9.73], [7.18, 6.39, 9.84], [9.5, 2.55, 11.05], [7.18, 8.76, 11.13], [9.47, 6.94, 11.77], [7.18, 0.76, 11.87], [7.15, 3.2, 13.36], [7.17, 6.1, 13.35], [9.69, 4.27, 13.24], [9.59, 1.23, 13.37], [7.18, 0.73, 14.89], [9.46, 6.95, 15.02], [7.15, 8.77, 15.64], [9.57, 2.54, 15.64], [7.18, 6.34, 16.86], [7.17, 3.2, 16.96], [9.57, 8.17, 17.46], [9.55, 4.98, 17.56], [9.58, 2.55, 18.74], [7.17, 8.87, 18.83], [7.19, 4.4, 19.36], [7.18, 1.19, 19.42], [9.59, 8.26, 20.66], [9.59, 5.06, 20.7], [9.6, 0.59, 21.24], [7.18, 6.92, 21.33], [7.2, 4.49, 22.49], [7.2, 1.3, 22.63], [9.6, 6.3, 23.08], [9.6, 3.12, 23.19], [7.2, 6.94, 24.43], [9.6, 0.72, 24.46], [6.0, 8.57, 3.78], [3.6, 8.56, 3.78], [1.19, 2.84, 5.76], [3.6, 2.84, 5.76], [3.6, 6.65, 7.61], [6.0, 6.68, 7.58], [3.58, 0.9, 9.59], [1.17, 0.91, 9.59], [5.98, 8.49, 13.38], [3.6, 8.48, 13.37], [1.17, 4.74, 15.34], [3.57, 4.74, 15.36], [1.17, 0.91, 17.2], [3.58, 0.9, 17.19], [5.98, 6.64, 19.09], [3.58, 6.64, 19.08], [3.59, 2.82, 20.97], [1.2, 2.83, 20.97], [3.6, 8.56, 22.91], [5.99, 8.56, 22.92], [10.79, 8.57, 3.79], [8.4, 8.58, 3.79], [6.0, 2.83, 5.75], [8.38, 2.84, 5.74], [8.37, 6.69, 7.58], [10.77, 6.65, 7.62], [8.37, 0.89, 9.56], [5.99, 0.88, 9.56], [8.38, 4.76, 11.35], [5.97, 4.75, 11.34], [10.76, 8.46, 13.36], [8.36, 8.48, 13.37], [6.0, 4.72, 15.28], [8.34, 4.71, 15.28], [5.98, 0.92, 17.16], [8.37, 0.94, 17.17], [10.78, 6.63, 19.08], [8.38, 6.64, 19.1], [8.39, 2.82, 20.97], [5.99, 2.83, 20.97], [8.4, 8.56, 22.92], [10.79, 8.56, 22.92], [2.36, 4.84, 11.13]], "top_of_the_easiest_route_A": [[4.8, 6.38, 0.0], [4.8, 3.39, 0.0], [2.4, 5.23, 0.0], [2.4, 8.3, 0.0], [4.8, 8.8, 1.51], [2.4, 2.55, 1.64], [2.4, 2.55, 25.06], [4.8, 8.8, 25.19], [9.6, 6.38, 0.0], [9.6, 3.39, 0.0], [7.2, 5.23, 0.0], [7.2, 8.3, 0.0], [9.6, 8.8, 1.51], [7.2, 2.55, 1.64], [7.2, 2.55, 25.06], [9.6, 8.8, 25.19], [1.2, 1.06, 0.0], [3.6, 1.06, 0.0], [5.97, 4.74, 1.99], [3.63, 4.74, 1.99], [3.63, 4.74, 24.72], [5.97, 4.74, 24.72], [6.0, 1.06, 0.0], [8.4, 1.06, 0.0], [10.77, 4.74, 1.99], [8.43, 4.74, 1.99], [8.43, 4.74, 24.72], [10.77, 4.74, 24.72], [4.8, 0.73, 2.24], [2.4, 6.94, 2.27], [4.8, 3.11, 3.52], [4.8, 6.3, 3.62], [2.4, 1.29, 4.07], [2.4, 4.47, 4.21], [2.42, 6.92, 5.35], [4.8, 0.58, 5.45], [4.82, 5.06, 5.99], [4.82, 8.27, 6.04], [2.39, 1.16, 7.27], [2.39, 4.44, 7.27], [2.42, 8.86, 7.86], [4.82, 2.54, 7.98], [4.91, 4.99, 9.21], [4.77, 8.12, 9.29], [2.42, 3.06, 9.49], [2.4, 6.5, 9.73], [4.79, 2.62, 10.96], [2.32, 8.83, 11.12], [5.24, 6.92, 11.58], [2.33, 0.99, 11.83], [2.23, 3.04, 13.93], [2.29, 6.52, 14.05], [4.78, 3.97, 13.3], [4.76, 1.26, 13.34], [2.34, 0.6, 14.97], [4.81, 7.0, 15.06], [2.36, 8.84, 15.64], [4.73, 2.56, 15.68], [2.36, 6.41, 16.9], [2.34, 3.21, 16.98], [4.76, 8.22, 17.46], [4.75, 5.02, 17.57], [4.76, 2.59, 18.76], [2.36, 8.91, 18.84], [2.38, 4.43, 19.36], [2.36, 1.21, 19.44], [4.78, 8.31, 20.66], [4.77, 5.09, 20.7], [4.79, 0.61, 21.25], [2.38, 6.95, 21.33], [2.39, 4.51, 22.49], [2.39, 1.31, 22.63], [4.8, 6.31, 23.09], [4.79, 3.12, 23.19], [2.4, 6.95, 24.43], [4.8, 0.73, 24.46], [9.6, 0.72, 2.24], [7.2, 6.94, 2.27], [9.59, 3.11, 3.52], [9.6, 6.3, 3.61], [7.2, 1.3, 4.07], [7.2, 4.48, 4.22], [7.2, 6.92, 5.37], [9.59, 0.57, 5.45], [9.6, 5.05, 5.98], [9.6, 8.24, 6.02], [7.2, 1.18, 7.3], [7.2, 4.4, 7.34], [7.21, 8.83, 7.87], [9.59, 2.57, 8.0], [9.77, 4.96, 9.37], [9.62, 8.11, 9.25], [7.23, 3.18, 9.69], [7.35, 6.25, 9.85], [9.45, 2.49, 11.06], [7.26, 8.77, 11.09], [9.5, 6.98, 11.75], [7.18, 0.69, 11.82], [7.35, 3.11, 13.44], [7.12, 6.13, 13.44], [9.53, 4.64, 13.1], [9.52, 1.2, 13.38], [7.18, 0.72, 14.91], [9.42, 7.01, 15.03], [7.13, 8.79, 15.63], [9.53, 2.58, 15.63], [7.15, 6.37, 16.87], [7.15, 3.23, 16.97], [9.55, 8.21, 17.48], [9.53, 5.02, 17.57], [9.56, 2.59, 18.75], [7.15, 8.9, 18.84], [7.17, 4.43, 19.36], [7.17, 1.22, 19.43], [9.57, 8.29, 20.67], [9.56, 5.09, 20.71], [9.58, 0.61, 21.25], [7.17, 6.94, 21.33], [7.19, 4.51, 22.49], [7.19, 1.32, 22.63], [9.6, 6.31, 23.09], [9.59, 3.12, 23.19], [7.2, 6.95, 24.43], [9.6, 0.73, 24.46], [6.0, 8.55, 3.78], [3.61, 8.55, 3.78], [1.19, 2.8, 5.72], [3.6, 2.81, 5.74], [3.64, 6.62, 7.6], [6.04, 6.63, 7.62], [3.59, 0.86, 9.52], [1.19, 0.84, 9.5], [1.7, 3.83, 11.62], [5.95, 8.45, 13.36], [3.57, 8.57, 13.39], [1.12, 4.8, 15.36], [3.54, 4.78, 15.32], [1.15, 0.95, 17.19], [3.55, 0.95, 17.2], [5.96, 6.67, 19.1], [3.56, 6.68, 19.1], [3.58, 2.84, 20.98], [1.18, 2.85, 20.98], [3.6, 8.57, 22.92], [5.99, 8.57, 22.92], [10.8, 8.55, 3.77], [8.4, 8.55, 3.78], [6.0, 2.8, 5.73], [8.4, 2.81, 5.75], [8.43, 6.6, 7.61], [10.81, 6.63, 7.56], [8.38, 0.86, 9.53], [6.0, 0.9, 9.55], [6.3, 4.64, 11.47], [10.73, 8.57, 13.33], [8.34, 8.51, 13.36], [5.95, 4.76, 15.34], [8.31, 4.74, 15.28], [5.96, 0.97, 17.17], [8.35, 0.96, 17.18], [10.76, 6.67, 19.1], [8.36, 6.67, 19.1], [8.38, 2.84, 20.98], [5.98, 2.86, 20.98], [8.4, 8.57, 22.92], [10.79, 8.57, 22.92], [3.09, 5.67, 12.0]]}, "notes_on_the_results": {"doubts": ["For Cl in place of Cu, with one Cu vacancy, at the boundary: its route along [1-30] passes a form with an atom on another element's site, and such routes weren't sought systematically.", "For Cl in place of Cu, with one Cu vacancy, in the perfect crystal: its lowest form has an atom on another element's site, and might come apart. Such forms weren't sought systematically, so other cells may have one that was missed. The relaxed hops of its routes don't pass that form, so its barriers assume equilibrium between the forms, and leaving it may take more.", "For Cl in place of Cu, with one Cu vacancy, in the perfect crystal: its route in any direction passes a form with an atom on another element's site, and such routes weren't sought systematically."]}, "run_times": ["search for forms and paths on the learned potential PET-MAD (167 atoms): 9,616 s on 16 vCPUs (AMD EPYC).", "r²SCAN relaxations of forms, paths and saddles in our DFT code, 19 runs (167 atoms): 15 to 102 s each on one H100.", "force constants on the learned potential PET-MAD, from which DFT's optimiser starts, 16 runs (167 atoms): 55 to 248 s each on 8 vCPUs (AMD EPYC, Intel Xeon).", "search for forms and paths on the learned potential PET-MAD, 15 runs (95 to 167 atoms): 2 to 2,061 s each on 8 vCPUs (AMD EPYC, Intel Xeon).", "r²SCAN relaxations of forms, paths and saddles in our DFT code, 11 runs (95 to 167 atoms): 142 to 507 s each on 8 vCPUs (AMD EPYC, AMD EPYC 9755).", "r²SCAN single point, with a search for lower electronic states, in our DFT code, 18 runs (167 to 168 atoms): 29 to 41 s each on one H100.", "PBEsol stresses of the perfect crystal, for its lattice, in our DFT code (6 atoms): 51 s on 16 vCPUs (AMD EPYC).", "PBEsol single point, with a search for lower electronic states, in our DFT code, 6 runs (167 to 168 atoms): 19 to 26 s each on one H100.", "RPBE stresses of the perfect crystal, for its lattice, in our DFT code (6 atoms): 49 s on 16 vCPUs (AMD EPYC).", "RPBE single point, with a search for lower electronic states, in our DFT code, 6 runs (167 to 168 atoms): 19 to 23 s each on one H100.", "r²SCAN single point, with a search for lower electronic states, in our DFT code, 8 runs (95 to 96 atoms): 247 to 669 s each on 8 vCPUs (AMD EPYC, AMD EPYC 9755, Intel Xeon).", "PBEsol single point, with a search for lower electronic states, in our DFT code, 4 runs (95 to 96 atoms): 145 to 199 s each on 8 vCPUs (AMD EPYC, AMD EPYC 9755).", "RPBE single point, with a search for lower electronic states, in our DFT code, 4 runs (95 to 96 atoms): 126 to 188 s each on 8 vCPUs (AMD EPYC, AMD EPYC 9755)."]}